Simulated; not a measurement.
{"material": "amorphous Al₄₂Si₄₁Ta₁₇ oxide", "family": "silicate, aluminate and oxynitride glasses", "design": {"Al": 42, "Mg": 0, "Sr": 0, "La": 0, "Y": 0, "Sc": 0, "Ta": 17, "Ti": 0, "nitrogen": 0}, "nominal_atomic_percent": {"Al": 14.61, "Si": 14.26, "Ta": 5.91, "O": 65.22}, "method": "One small cell of this glass, which a learned potential quenched from the melt. r²SCAN in the DFT code relaxed the atoms without spin, in a cell whose volume the potential had set, and HSE06 was run on the result. A gap lies between a cell's highest filled and lowest empty levels at Γ, so tail and defect states count. The formation energy is from the elements' crystals and O₂ and N₂ molecules, with no correction. The quench is many orders of magnitude faster than any real melt's, and the glass has no hydrogen or pores, so a deposited film may be denser or lighter. This composition may crystallise or unmix when it is really melted.", "check_against_measurements": "None of these values has been checked against measurements.", "atoms_in_the_cell": {"Al": 11, "O": 51, "Si": 11, "Ta": 5}, "shows_crystalline_order": false, "formation_energy_ev_per_atom": -2.956, "r2scan_gap_ev": 4.394, "hse06_gap_ev": 5.606, "relaxation": {"converged": true, "steps": 6, "energy_change_ev": -0.191, "largest_force_left_ev_per_angstrom": 0.057}, "structure_from_the_learned_potential": {"cubic_cell_side_angstrom": 10.372, "positions_angstrom": {"Al": [[9.207, 0.509, 4.05], [8.888, 8.94, 9.58], [8.75, 6.586, 3.901], [6.913, 9.069, 5.603], [5.136, 8.119, 7.824], [8.467, 3.926, 7.604], [2.661, 9.992, 8.141], [7.531, 1.924, 1.894], [1.648, 6.703, 5.358], [7.537, 1.586, 6.388], [0.903, 4.091, 9.536]], "O": [[0.972, 2.326, 9.878], [5.171, 9.192, 4.713], [4.105, 3.437, 7.226], [9.692, 9.621, 2.95], [3.783, 3.249, 3.757], [3.705, 0.957, 8.119], [1.823, 2.201, 2.817], [4.108, 0.695, 3.089], [2.594, 9.018, 9.546], [7.052, 4.546, 8.451], [1.983, 2.552, 5.925], [1.276, 0.247, 7.309], [8.122, 3.162, 5.733], [6.356, 3.05, 1.359], [8.063, 7.704, 5.209], [10.346, 6.701, 4.67], [1.822, 4.361, 8.101], [1.035, 5.291, 0.408], [7.482, 8.819, 0.26], [4.877, 7.747, 9.56], [2.741, 0.079, 5.183], [5.884, 1.607, 6.757], [8.66, 7.351, 2.235], [9.44, 0.042, 8.904], [6.46, 8.992, 7.227], [3.702, 8.862, 7.027], [5.466, 2.301, 9.323], [6.208, 7.934, 2.472], [6.786, 0.393, 2.377], [8.208, 4.951, 3.734], [8.534, 2.175, 3.391], [9.606, 3.858, 8.986], [3.855, 2.433, 1.107], [2.038, 5.26, 2.811], [4.741, 4.587, 10.209], [2.877, 7.783, 4.767], [7.86, 0.198, 5.255], [5.334, 6.398, 7.575], [0.167, 0.944, 5.018], [8.405, 2.107, 7.826], [0.973, 7.308, 6.878], [3.042, 6.954, 0.906], [2.347, 4.984, 5.606], [9.096, 5.359, 6.802], [6.955, 6.297, 0.388], [8.851, 7.795, 8.259], [10.099, 8.679, 0.403], [0.039, 3.723, 4.361], [4.255, 9.266, 1.21], [8.681, 1.748, 0.637], [0.879, 7.408, 2.259]], "Si": [[10.023, 8.414, 1.947], [3.466, 2.087, 2.633], [3.586, 9.074, 5.38], [2.604, 3.835, 6.845], [1.725, 6.224, 1.504], [3.611, 8.245, 0.119], [4.807, 2.053, 7.842], [8.796, 3.576, 4.304], [1.493, 0.916, 5.881], [5.133, 3.064, 0.333], [7.26, 7.607, 1.268]], "Ta": [[9.493, 7.116, 6.677], [9.587, 1.806, 9.424], [1.886, 3.778, 3.938], [5.346, 9.686, 2.674], [5.895, 5.707, 9.247]]}}, "structure_relaxed_by_dft": {"cubic_cell_side_angstrom": 10.372, "positions_angstrom": {"Al": [[9.215, 0.525, 4.028], [8.952, 8.942, 9.569], [8.775, 6.59, 3.899], [6.935, 9.052, 5.612], [5.133, 8.117, 7.838], [8.483, 3.929, 7.683], [2.651, 10.006, 8.165], [7.466, 1.922, 1.879], [1.66, 6.679, 5.361], [7.546, 1.59, 6.404], [0.91, 4.063, 9.582]], "O": [[0.943, 2.3, 9.94], [5.164, 9.192, 4.715], [4.118, 3.427, 7.241], [9.684, 9.637, 2.929], [3.776, 3.313, 3.652], [3.691, 0.972, 8.131], [1.794, 2.232, 2.802], [4.116, 0.764, 3.024], [2.578, 9.032, 9.573], [7.047, 4.549, 8.49], [2.002, 2.543, 5.894], [1.288, 0.24, 7.285], [8.116, 3.148, 5.701], [6.268, 3.033, 1.377], [8.079, 7.694, 5.209], [10.353, 6.691, 4.695], [1.792, 4.291, 8.105], [1.072, 5.298, 0.428], [7.552, 8.813, 0.252], [4.882, 7.771, 9.579], [2.75, 0.054, 5.164], [5.885, 1.575, 6.749], [8.688, 7.352, 2.231], [9.455, 0.054, 8.888], [6.451, 8.99, 7.221], [3.698, 8.868, 7.045], [5.498, 2.293, 9.31], [6.238, 7.978, 2.456], [6.75, 0.376, 2.377], [8.193, 4.964, 3.725], [8.501, 2.171, 3.36], [9.605, 3.856, 9.053], [3.76, 2.463, 1.023], [2.022, 5.295, 2.848], [4.692, 4.576, 10.147], [2.889, 7.769, 4.785], [7.876, 0.19, 5.258], [5.337, 6.401, 7.603], [0.181, 0.93, 5.004], [8.404, 2.123, 7.847], [0.986, 7.228, 6.903], [3.054, 6.978, 0.932], [2.37, 4.966, 5.621], [9.137, 5.315, 6.815], [6.937, 6.295, 0.409], [8.88, 7.795, 8.236], [10.173, 8.671, 0.386], [0.02, 3.726, 4.294], [4.252, 9.3, 1.212], [8.638, 1.727, 0.655], [0.894, 7.44, 2.28]], "Si": [[10.036, 8.428, 1.928], [3.427, 2.137, 2.569], [3.587, 9.064, 5.408], [2.606, 3.814, 6.855], [1.728, 6.253, 1.524], [3.616, 8.264, 0.127], [4.815, 2.041, 7.84], [8.776, 3.576, 4.278], [1.518, 0.906, 5.857], [5.085, 3.059, 0.296], [7.277, 7.619, 1.263]], "Ta": [[9.516, 7.07, 6.678], [9.576, 1.801, 9.466], [1.895, 3.787, 3.943], [5.302, 9.691, 2.697], [5.894, 5.707, 9.259]]}}, "run_times": ["a learned potential's quench at 7 K/ps in LAMMPS, 4 melts to a run, 4 runs (399 to 400 atoms): 3,252 to 3,328 s each on 4 vCPUs (AMD EPYC).", "a learned potential's quench of 6 small cells in LAMMPS (78 atoms): 196 s on 4 vCPUs (AMD EPYC).", "r²SCAN relaxation, 6 runs (77 to 80 atoms): 27 to 79 s each on 16 vCPUs (Intel Xeon).", "r²SCAN single point, 6 runs (77 to 80 atoms): 9 to 16 s each on 16 vCPUs (Intel Xeon).", "HSE06 single point, 6 runs (77 to 80 atoms): 23 to 40 s each on 16 vCPUs (Intel Xeon)."]}